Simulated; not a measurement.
{"material": "P4mm BaTiO₃(110) on R-3m SrCN₂(01-12)", "family": "junctions of semiconductors and insulators", "design": {"substrate": "SrCN2", "film": "BaTiO3", "fit": 1}, "method": "One abrupt interface between two stoichiometric slabs in vacuum, at 0 K, with the film strained to the substrate. The bulk runs that line the slabs up are on that build too, but HSE06's edges are from an earlier one, and keep the places that they have there against the middle of r²SCAN+rVV10's gap. Indices are on the axes of each space group's standard setting. Each crystal was relaxed beforehand in r²SCAN+rVV10 in VASP. The learned potential PET-MAD ranked its faces and endings, and with D3 chose the arrangement, and but for magnetic metals and some other magnets set the film's thinning and inner displacements and each slab's far face, which DFT at first holds as they are. On earlier builds of our DFT code (PAW, 480 eV, dipole correction), r²SCAN+rVV10 first relaxed up to 6 Å on each side of the interface, and the same atoms of each slab alone, for up to three pairs of endings. The reported pair is the one that then had the highest work of separation less the cost of its two cuts, which is the potential's less what the bare slabs gain in DFT. Our DFT code's own optimiser moved every atom of the film, in the joined cell and alone, and the substrate's outer layers in the joined cell. The bare substrate stayed as it was. Band edges are those of the unstrained bulk crystals in HSE06, plus any spin–orbit shift, lined up by the atoms' potentials in each slab's middle, and followed to the interface along any field there. The spin–orbit shifts of SrCN₂ and BaTiO₃ are from r²SCAN in VASP.", "check_against_measurements": {"summary": "The valence offsets were compared with published measurements on 103 pairs, whatever face was measured, and the conduction offsets on 40, many of them derived from measured gaps. They were 0.91 and 0.93 eV off (root mean square). Half of the valence offsets were within 0.38 eV, but 19 missed by over 1 eV, and the worst by 3.9 eV. Sorted afterwards, those with a face that is said to be made neutral by a partly filled plane, or with a warning of a field, did no better than predicting no change, and those with a gap of over 6 eV were about 1.2 eV off. The work and the dipole are unchecked. About a fifth of the library was added after this comparison: most of its magnets, ordered alloys and semimetals, every crystal of over 24 atoms, and those with Pr, Nd or a noble gas.", "properties": {"valence offset": {"bar": "missed, with a mean error in a change of 0.92 eV, against a bar of 0.35 and 1.76 for predicting no change", "least_change_taken_as_resolved": "0.95 eV"}, "conduction offset": {"bar": "missed, with a mean error in a change of 0.70 eV, against a bar of 0.35 and 1.42 for predicting no change", "least_change_taken_as_resolved": "0.95 eV"}}}, "known_limit": "Our DFT code often warns that a k-mesh, which is shifted off Γ, lacks the crystal's symmetry. For 107 bulk crystals with that warning, the HSE06 gaps were within 0.1 eV of VASP's. Its effect on the slabs is untested.", "warnings": ["Nothing tests how far the two crystals would react in time, or whether this interface could be grown. Other faces, endings or oxygen contents can give very different values."], "caution": "Some of these results are doubtful; see the notes after them.", "substrate": {"formula": "SrCN2", "space_group": "R-3m", "lattice_lengths_A": [3.952, 3.952, 15.122], "face": "(01-12)", "cells_in_the_ending": 1, "outer_planes_before_relaxing": "N, SrC at 0.5 Å, N at 1.0 Å", "on_the_relaxed_bare_face": "each element's outermost atom lies at a depth of 0.0 Å for N, 0.4 Å for C and 0.4 Å for Sr", "hse06_gap_eV": 4.41, "r2scan_rvv10_gap_without_spin_orbit_coupling_eV": 3.46, "spin_orbit_coupling_included": true, "bare_ionisation_energy_eV": 5.08, "bare_electron_affinity_eV": 0.67}, "film": {"formula": "BaTiO3", "space_group": "P4mm", "lattice_lengths_A": [3.976, 3.976, 4.038], "face": "(110)", "cells_in_the_ending": 1, "outer_planes_before_relaxing": "O, BaTiO at 1.4 Å, O₂ at 2.8 Å (the cut goes through a plane of O₂, and leaves it partly filled, with O)", "on_the_relaxed_bare_face": "each element's outermost atom lies at a depth of 0.0 Å for O, 1.0 Å for Ba and 1.3 Å for Ti", "note": "The lattice lengths are the unstrained crystal's, and the bare levels the strained film's.", "hse06_gap_eV": 3.28, "r2scan_rvv10_gap_without_spin_orbit_coupling_eV": 2.21, "spin_orbit_coupling_included": true, "bare_ionisation_energy_eV": 6.89, "bare_electron_affinity_eV": 3.61}, "fit": "1 cell of BaTiO₃(110) on 1 of SrCN₂(01-12), with [001] along [2-1-10], in 21.9 Å² and 59 atoms; the film is strained by −1.6% and −2.1% in the plane, and started at +1.5% along its normal", "values": {"valence_offset_eV": -0.5, "conduction_offset_eV": -1.63, "work_of_separation_J_per_m2": 1.4, "shortest_distance_across_A": 2.25, "interface_dipole_eV": 1.31, "alignment": "staggered (type II), with the lower conduction edge in BaTiO₃ and the higher valence edge in SrCN₂"}, "standard_errors": {}, "definitions": {"valence_offset_eV": "The film's valence edge less the substrate's.", "conduction_offset_eV": "The film's conduction edge less the substrate's.", "work_of_separation_J_per_m2": "The energy to part the interface into two relaxed slabs, with the film still strained.", "shortest_distance_across_A": "The shortest distance between an atom of the substrate and one of the film.", "interface_dipole_eV": "How far joining raises the film's levels against the substrate's, from where a common vacuum level puts them."}, "search": ["the learned potential PET-MAD, with D3's dispersion, relaxed 32 placings, and has a work of separation of 1.47 J/m² for this one", "SrCN₂ ends, before relaxing and in one cell of its face, in N, SrC at 0.5 Å, N at 1.0 Å", "BaTiO₃ ends, before relaxing and in one cell of its face, in O, BaTiO at 1.4 Å, O₂ at 2.8 Å (the cut goes through a plane of O₂, and leaves it partly filled, with O)"], "other_endings": [], "bonding": "shortest distance across 2.25 Å (Ti–N, the film's atom first); contacts within 1.17 times their covalent radii and 0.7 Å of both atoms' shortest: Ti–N 4.6 per nm² at 2.25 Å, O–Sr 13.7 per nm² at 2.50–2.69 Å, Ba–N 4.6 per nm² at 2.88 Å, Ba–C 4.6 per nm² at 3.00 Å", "structure": {"cell_A": [[3.952, 0.0, 0.0], [0.0, 5.533, 0.0], [0.0, 0.0, 50.4]], "symbols": "N Sr C N N Sr C N N Sr C N N Sr C N N Sr C N N Sr C N O Ba Ti O O O Ba Ti O O O Ba Ti O O O Ba Ti O O O Ba Ti O O O Ba Ti O O O Ba Ti O O", "substrate_atoms": 24, "positions_from_the_learned_potential_A": [[0.0, 2.3, 6.8], [1.98, 3.84, 7.19], [0.0, 1.14, 7.15], [0.0, 5.49, 7.53], [1.98, 3.76, 9.76], [0.0, 5.4, 10.19], [1.98, 2.62, 10.23], [1.98, 1.5, 10.71], [3.95, 5.19, 12.83], [1.98, 1.3, 13.33], [0.0, 4.07, 13.33], [0.0, 2.94, 13.84], [1.98, 1.07, 15.94], [0.0, 2.71, 16.45], [1.98, 5.48, 16.45], [1.98, 4.35, 16.96], [3.94, 2.51, 19.08], [1.98, 4.18, 19.56], [3.94, 1.44, 19.68], [3.94, 0.36, 20.3], [1.93, 3.55, 22.02], [1.21, 0.61, 22.62], [2.66, 2.99, 22.81], [3.29, 2.34, 23.65], [3.24, 5.17, 43.6], [1.24, 3.79, 42.56], [3.21, 0.83, 42.32], [1.27, 1.16, 42.43], [3.24, 2.53, 41.05], [3.23, 5.22, 40.93], [1.22, 1.01, 39.54], [3.15, 3.74, 39.57], [1.28, 3.79, 39.57], [3.24, 5.16, 38.17], [3.24, 2.4, 38.13], [1.22, 3.82, 36.71], [3.16, 1.09, 36.69], [1.29, 1.02, 36.72], [3.24, 2.39, 35.32], [3.24, 5.16, 35.28], [1.22, 1.05, 33.85], [3.16, 3.86, 33.84], [1.29, 3.78, 33.87], [3.24, 5.16, 32.46], [3.24, 2.4, 32.43], [1.22, 3.82, 31.0], [3.16, 1.09, 30.99], [1.29, 1.02, 31.01], [3.23, 2.42, 29.6], [3.24, 5.2, 29.59], [1.23, 1.04, 28.16], [3.16, 3.8, 28.15], [1.28, 3.82, 28.16], [3.23, 5.22, 26.76], [3.24, 2.49, 26.75], [1.21, 3.75, 25.31], [3.18, 0.93, 25.32], [1.27, 1.06, 25.31], [3.26, 5.25, 24.0]], "relaxed_positions_A": [[0.0, 2.3, 6.8], [1.98, 3.84, 7.19], [0.0, 1.14, 7.15], [0.0, 5.49, 7.53], [1.98, 3.76, 9.76], [0.0, 5.4, 10.19], [1.98, 2.62, 10.23], [1.98, 1.5, 10.71], [3.95, 5.19, 12.83], [1.98, 1.3, 13.33], [0.0, 4.07, 13.33], [0.0, 2.94, 13.84], [1.98, 1.07, 15.94], [0.0, 2.71, 16.45], [1.98, 5.48, 16.45], [1.98, 4.35, 16.96], [3.96, 2.46, 19.04], [2.01, 4.13, 19.57], [3.97, 1.39, 19.64], [3.98, 0.31, 20.25], [1.88, 3.49, 21.99], [1.14, 0.53, 22.66], [2.6, 2.91, 22.78], [3.22, 2.27, 23.63], [3.16, 5.08, 43.61], [1.18, 3.72, 42.56], [3.16, 0.75, 42.35], [1.19, 1.09, 42.43], [3.16, 2.46, 41.06], [3.17, 5.16, 40.93], [1.17, 0.94, 39.55], [3.11, 3.62, 39.59], [1.21, 3.74, 39.59], [3.17, 5.13, 38.11], [3.17, 2.35, 38.19], [1.16, 3.69, 36.73], [3.11, 0.86, 36.72], [1.21, 0.97, 36.72], [3.17, 2.37, 35.29], [3.17, 5.13, 35.31], [1.16, 0.93, 33.88], [3.1, 3.64, 33.88], [1.21, 3.74, 33.88], [3.17, 5.14, 32.44], [3.17, 2.37, 32.47], [1.16, 3.7, 31.03], [3.11, 0.88, 31.03], [1.21, 0.97, 31.03], [3.17, 2.37, 29.58], [3.17, 5.14, 29.63], [1.16, 0.93, 28.19], [3.1, 3.64, 28.18], [1.2, 3.74, 28.17], [3.16, 5.14, 26.77], [3.17, 2.41, 26.75], [1.15, 3.66, 25.3], [3.13, 0.82, 25.36], [1.2, 0.98, 25.32], [3.19, 5.17, 24.01]], "largest_force_eV_per_A": 0.037}, "notes_on_the_results": {"warnings": ["BaTiO₃'s bare levels, and so the dipole, are those of its partly filled plane, and may be far from a real surface's. So may the line-up, where the crystals hardly bond.", "The joined cell has rearranged, moving an atom of N in SrCN₂ by 1.5 Å, and another search could end elsewhere.", "The film is thin, and has vacuum above it, so one under an electrode could keep more polarisation. Where the cell is wide enough, it may have lost its field by splitting into columns that are polarised in opposite directions, in a pattern that depends on the cell and can differ between the joined cell and the film alone. The comparison with measurements had nearly rigid films, and doesn't test a freed one."]}, "run_times": ["structure search with the learned potential PET-MAD and D3 (59 atoms): 170 s on 16 vCPUs (AMD EPYC).", "r²SCAN+rVV10 potentials and edges of a bulk crystal in our DFT code, 2 runs (4 to 5 atoms): 7 to 8 s each on 16 vCPUs (AMD EPYC, Intel Xeon).", "HSE06 band edges of a bulk crystal in our DFT code, 2 runs (4 to 5 atoms): 6 to 14 s each on 16 vCPUs (AMD EPYC, Intel Xeon).", "r²SCAN+rVV10 relaxation of a slab in our DFT code, 3 runs (24 to 59 atoms): 25 to 145 s each on 16 vCPUs (AMD EPYC).", "r²SCAN+rVV10 single point of a slab in our DFT code, 3 runs (24 to 59 atoms): 9 to 33 s each on 16 vCPUs (AMD EPYC).", "r²SCAN+rVV10 single point of a slab in our DFT code, 5 runs (24 to 59 atoms): 24 to 258 s each on 8 vCPUs (AMD EPYC, Intel Xeon).", "potentials and band edges of a bulk crystal in our DFT code, in r²SCAN+rVV10, 2 runs (4 to 5 atoms): 3 to 9 s each on 16 vCPUs (AMD EPYC).", "r²SCAN+rVV10 relaxation of a slab in our DFT code, by its own optimiser (59 atoms): 39 s on 32 vCPUs (AMD EPYC).", "r²SCAN+rVV10 relaxation of a slab in our DFT code, by its own optimiser (35 atoms): 81 s on 16 vCPUs (Intel Xeon).", "HSE06 band edges of SrCN₂, at listed points and over the zone, in our DFT code (4 atoms): 12 s on 16 vCPUs (AMD EPYC).", "HSE06 band edges of BaTiO₃, at listed points and over the zone, in our DFT code (5 atoms): 11 s on 16 vCPUs (AMD EPYC)."]}